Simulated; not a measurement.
{"subject": "Diffusion of Ge along the Σ11 (113)[1-10] symmetric tilt boundary of Ir (fcc)", "series": ["Solutes and the host's own atoms diffusing along the Σ11 (113)[1-10] symmetric tilt boundary of Ir (fcc), in which the moving element changes", "Diffusion of Ge along grain boundaries of Ir (fcc), in which the boundary changes", "Diffusion of Ge along the Σ11 (113)[1-10] symmetric tilt boundary of metals, in which the host changes"], "method": "Plane-wave PAW r²SCAN, at a cutoff of 570 eV, with no spin–orbit coupling, zero-point energy, tunnelling or entropy. The periodic cell has 154 sites and one defect, 9.0 Å from its images. Its size is fixed, as are the atoms at its second boundary, 12.9 Å away. The perfect crystal's cell has 108 sites, and meshes that are about as dense. A learned potential proposed the defect's forms and the hops between them, some of several atoms at once, within about 4.5 Å of the boundary. An optimiser of ours then relaxed on r²SCAN's forces the forms that might be lowest, and the forms and saddles of the lowest routes, aiming at 0.03 eV/Å, on 4 k-points and with a Gaussian smearing of 0.25 eV. Those runs had no spin. It passed by those of the host's hops that the potential, corrected by the case's DFT results, put about 0.3 eV or more under their route's top. Hops in which atoms pass from site to site in a ring round the cell were left out. Each relaxed hop was traced from end to end, in steps that move no atom by more than about 1 Å, so a short one may have no points but its ends and its top. No frequencies were calculated. Each energy is a single point on 28 k-points, with a search for lower electronic states, extrapolated from a smearing of 0.15 eV. There the program solves a few k-points and interpolates to the rest, and the search's trials take a coarser mesh. The other methods are such single points on r²SCAN's deciding structures, on 28 k-points, scaled to their own volume of Ir: PBEsol (330 eV, lengths × 0.9959) and RPBE (330 eV, lengths × 1.011). Lengths, charges and moments are r²SCAN's. A route is a chain of hops that carries Ge on without end, at least partly along the named direction, and its migration barrier is its highest point over that defect's lowest form. A guest and its vacancy or extra atom travel together, within about half the cell's width, so routes on which they part are left out. Each activation energy counts from the lowest state in its own cell, so where the boundary binds the mover it can have a higher one than the crystal and still carry more. An activation energy adds the cost of forming that defect from the lowest state of Ge in the same cell, with the host's atoms taken from or given to the perfect crystal.", "known_errors": "In random cases without a gap, a second search, twice as hard and on another potential, changed the easiest direction's value by 0.03 eV on average (2% of the mean value), and by over 0.1 eV in 4 of 32, and the other direction's by 0.02 eV on average (1% of the mean value), and by over 0.1 eV in 3 of 32. In tests, mostly of metals' grain boundaries, a new search in a cell of about twice the area changed the easiest direction's value by 0.15 eV on average (8% of the mean value), and by over 0.1 eV in 7 of 12, and the other direction's by 0.13 eV on average (6% of the mean value), and by over 0.1 eV in 3 of 11. One ordered boundary or interface at 0 K isn't a real one, which is more disordered and has many routes.", "lab_check": "This sort missed its lab check, of activation energies in metals. Differences between guests in one metal were off by 0.41 eV, or 148% of their measured size. Differences between metals' self-diffusion were off by 0.50 eV, or 54% of their measured size. Most guests' measurements are of the triple product, which includes segregation, and were compared with the route's top over the guest in the perfect crystal. The median of three of our higher-energy boundaries stood for a polycrystal. Each was taken in its easiest direction, though a real polycrystal needs the harder ones too.", "clean_boundary": {"method": "r²SCAN", "crystal": "fcc", "sigma": 11, "disorientation_deg": 50.48, "energy_J_m2": 0.605, "excess_volume_A": 0.13, "work_of_separation_J_m2": 5.66, "roomiest_hole_radius_A": 2.08, "roomiest_hole_radius_in_the_bulk_A": 1.92, "repeat_in_coincidence_cells": 1, "found_by": "A search of 2,755 trials on interatomic potentials, ranked by the learned PET-MAD, varied the grains' slide, the boundary's number of atoms and its repeat, at the crystal's composition. r²SCAN relaxed the lowest candidates, and this is the lowest of those that ended soundly, or the simplest that ties with it."}, "in_the_perfect_crystal": [{"defect": "Ge on a site", "searched": {"PET-MAD": {"starts": 5, "forms": 1}, "r²SCAN": {"forms": 1}}, "forms": [{"form": "A", "Ge": {"neighbours_A": {"Ir": [2.72, 2.72, 2.72, 2.72, 2.72, 2.72, 2.72, 2.72, 2.72, 2.72, 2.72, 2.72]}, "next_atom_beyond_those_A": 3.84, "Voronoi_volume_A3": 14.3, "from_the_nearest_Ir_site_A": 0.0, "Bader_charge_e": 0.73}, "over_the_lowest_form_eV": {"r²SCAN": 0.0}}], "lowest_form_over_the_lowest_state_of_Ge_here_eV": {"r²SCAN": 0.0, "PBEsol": 0.0, "RPBE": 0.0}}, {"defect": "Ge in place of Ir, with one Ir vacancy", "searched": {"PET-MAD": {"starts": 20, "forms": 6, "paths": 13}, "r²SCAN": {"forms": 2, "paths": 3}}, "forms": [{"form": "A", "Ge": {"neighbours_A": {"Ir": [2.58, 2.58, 2.58, 2.59, 2.73, 2.73, 2.87, 2.87, 2.87, 2.88, 2.99]}, "next_atom_beyond_those_A": 3.61, "Voronoi_volume_A3": 15.9, "from_the_nearest_Ir_site_A": 0.29, "Bader_charge_e": 0.7}, "emptiest_Ir_site_before_it_was_emptied": {"neighbours_A": {"Ir": [2.72, 2.72, 2.72, 2.72, 2.72, 2.72, 2.72, 2.72, 2.72, 2.72, 2.72, 2.72]}, "next_atom_beyond_those_A": 3.84, "Voronoi_volume_A3": 14.2}, "nearest_atom_to_that_site_now_A": 2.42, "Ge_to_that_A": 2.42, "over_the_lowest_form_eV": {"r²SCAN": 0.0}}, {"form": "B", "Ge": {"neighbours_A": {"Ir": [2.4, 2.4, 2.4, 2.4]}, "next_atom_beyond_those_A": 3.01, "Voronoi_volume_A3": 17.5, "from_the_nearest_Ir_site_A": 1.34, "Bader_charge_e": 0.81}, "emptiest_Ir_site_before_it_was_emptied": {"neighbours_A": {"Ir": [2.72, 2.72, 2.72, 2.72, 2.72, 2.72, 2.72, 2.72, 2.72, 2.72, 2.72, 2.72]}, "next_atom_beyond_those_A": 3.84, "Voronoi_volume_A3": 14.2}, "nearest_atom_to_that_site_now_A": 1.38, "Ge_to_that_A": 1.38, "over_the_lowest_form_eV": {"r²SCAN": 0.13}}], "lowest_form_over_the_lowest_state_of_Ge_here_eV": {"r²SCAN": 1.32, "PBEsol": 1.55, "RPBE": 1.24}, "main_hops": [{"hop": 1, "between_forms": ["A", "B"], "atoms_that_move_A": [["Ge", 1.08]], "Ge_at_the_top": {"neighbours_A": {"Ir": [2.4, 2.4, 2.4, 2.4]}, "next_atom_beyond_those_A": 3.01, "Voronoi_volume_A3": 17.5, "Bader_charge_e": 0.81}, "top": "Its higher end, as no barrier was found between the two.", "top_over_its_two_ends_eV": {"r²SCAN": [0.13, 0.0]}, "top_over_the_lowest_form_eV": {"r²SCAN": 0.13}}, {"hop": 2, "between_forms": ["A", "A"], "atoms_that_move_A": [["Ir", 2.69]], "Ir_at_the_top": {"neighbours_A": {"Ge": [2.34], "Ir": [2.5, 2.5, 2.68, 2.73, 2.73]}, "next_atom_beyond_those_A": 3.26, "Voronoi_volume_A3": 17.9, "Bader_charge_e": -0.09}, "top_over_its_two_ends_eV": {"r²SCAN": [2.17, 2.17]}, "top_over_the_lowest_form_eV": {"r²SCAN": 2.17}}], "lowest_route_in_any_direction": {"hops_in_a_repeat": 5, "repeat_A": 2.72, "highest_hop": 2, "migration_barrier_eV": {"r²SCAN": 2.17, "PBEsol": 2.32, "RPBE": 2.06}}}, {"defect": "Ge as an interstitial, or on a site beside an interstitial Ir atom", "not_calculated": "The learned potential put this defect's forms, and any routes that it found, over 1 eV above another's."}], "at_the_boundary": [{"defect": "Ge on a site", "searched": {"PET-MAD": {"starts": 20, "forms": 4}, "r²SCAN": {"forms": 3}}, "forms": [{"form": "A", "Ge": {"height_A": 1.28, "neighbours_A": {"Ir": [2.49, 2.65, 2.65, 2.68, 2.7, 2.7, 2.73, 2.74, 2.8, 2.8, 2.82]}, "next_atom_beyond_those_A": 3.74, "Voronoi_volume_A3": 14.6, "from_the_nearest_Ir_site_A": 0.02, "Bader_charge_e": 0.71}, "over_the_lowest_form_eV": {"r²SCAN": 0.0}}], "lowest_form_over_the_lowest_state_of_Ge_here_eV": {"r²SCAN": 0.0, "PBEsol": 0.0, "RPBE": 0.0}}, {"defect": "Ge in place of Ir, with one Ir vacancy", "searched": {"PET-MAD": {"starts": 103, "forms": 81, "paths": 365}, "r²SCAN": {"forms": 9, "paths": 8, "further_tops_looked_at": 5}}, "forms": [{"form": "A", "Ge": {"height_A": 0.95, "neighbours_A": {"Ir": [2.4, 2.45, 2.53, 2.53, 2.61, 2.86, 2.86]}, "next_atom_beyond_those_A": 3.24, "Voronoi_volume_A3": 17.2, "from_the_nearest_Ir_site_A": 1.41, "Bader_charge_e": 0.73}, "emptiest_Ir_site_before_it_was_emptied": {"height_A": 1.29, "neighbours_A": {"Ir": [2.58, 2.67, 2.67, 2.67, 2.67, 2.68, 2.72, 2.72, 2.76, 2.76, 2.8]}, "next_atom_beyond_those_A": 3.75, "Voronoi_volume_A3": 14.6}, "nearest_atom_to_that_site_now_A": 1.41, "Ge_to_that_A": 1.41, "over_the_lowest_form_eV": {"r²SCAN": 0.0}}, {"form": "B", "Ge": {"height_A": 0.0, "neighbours_A": {"Ir": [2.43, 2.47, 2.49]}, "next_atom_beyond_those_A": 2.93, "Voronoi_volume_A3": 18.6, "from_the_nearest_Ir_site_A": 1.29, "Bader_charge_e": 0.76}, "emptiest_Ir_site_before_it_was_emptied": {"height_A": 1.29, "neighbours_A": {"Ir": [2.58, 2.67, 2.67, 2.67, 2.67, 2.68, 2.72, 2.72, 2.76, 2.76, 2.8]}, "next_atom_beyond_those_A": 3.75, "Voronoi_volume_A3": 14.6}, "nearest_atom_to_that_site_now_A": 1.29, "Ge_to_that_A": 1.29, "over_the_lowest_form_eV": {"r²SCAN": 0.1}}, {"form": "C", "Ge": {"height_A": 1.26, "neighbours_A": {"Ir": [2.48, 2.66, 2.66, 2.68, 2.68, 2.69, 2.72, 2.77, 2.78, 2.79, 2.82]}, "next_atom_beyond_those_A": 3.75, "Voronoi_volume_A3": 14.5, "from_the_nearest_Ir_site_A": 0.05, "Bader_charge_e": 0.7}, "emptiest_Ir_site_before_it_was_emptied": {"height_A": 1.29, "neighbours_A": {"Ir": [2.58, 2.67, 2.67, 2.67, 2.67, 2.68, 2.72, 2.72, 2.76, 2.76, 2.8]}, "next_atom_beyond_those_A": 3.75, "Voronoi_volume_A3": 14.6}, "nearest_atom_to_that_site_now_A": 2.49, "Ge_to_that_A": 3.7, "over_the_lowest_form_eV": {"r²SCAN": 0.45}}, {"form": "D", "Ge": {"height_A": 1.18, "neighbours_A": {"Ir": [2.45, 2.56, 2.56, 2.72, 2.73, 2.8, 2.8, 2.9, 2.94, 2.95]}, "next_atom_beyond_those_A": 3.66, "Voronoi_volume_A3": 16.7, "from_the_nearest_Ir_site_A": 0.27, "Bader_charge_e": 0.69}, "emptiest_Ir_site_before_it_was_emptied": {"height_A": 0.0, "neighbours_A": {"Ir": [2.72, 2.72, 2.74, 2.74, 2.74, 2.74, 2.76, 2.76, 2.76, 2.76, 2.8, 2.8]}, "next_atom_beyond_those_A": 3.9, "Voronoi_volume_A3": 15.0}, "nearest_atom_to_that_site_now_A": 2.52, "Ge_to_that_A": 2.52, "over_the_lowest_form_eV": {"r²SCAN": 0.48}}], "lowest_form_over_the_lowest_state_of_Ge_here_eV": {"r²SCAN": 1.0, "PBEsol": 1.25, "RPBE": 0.95}, "main_hops": [{"hop": 1, "between_forms": ["C", "one that isn't listed"], "atoms_that_move_A": [["Ir", 2.39]], "Ir_at_the_top": {"height_A": 0.05, "neighbours_A": {"Ir": [2.5, 2.56, 2.6, 2.8, 2.85, 2.92], "Ge": [3.03]}, "next_atom_beyond_those_A": 3.26, "Voronoi_volume_A3": 18.5, "Bader_charge_e": 0.08}, "top_over_the_lowest_form_eV": {"r²SCAN": 1.56}}, {"hop": 2, "between_forms": ["B", "C"], "atoms_that_move_A": [["Ir", 2.67], ["Ge", 1.26]], "Ge_at_the_top": {"height_A": 0.75, "neighbours_A": {"Ir": [2.51, 2.52, 2.57, 2.65, 2.73, 2.83, 2.9, 2.94, 2.96, 3.09]}, "next_atom_beyond_those_A": 3.17, "Voronoi_volume_A3": 16.2, "Bader_charge_e": 0.75}, "top_over_its_two_ends_eV": {"r²SCAN": [1.52, 1.17]}, "top_over_the_lowest_form_eV": {"r²SCAN": 1.62}}, {"hop": 3, "between_forms": ["one that isn't listed", "one that isn't listed"], "atoms_that_move_A": [["Ir", 2.67]], "Ir_at_the_top": {"height_A": 1.4, "neighbours_A": {"Ge": [2.33], "Ir": [2.48, 2.52, 2.68, 2.79, 2.88]}, "next_atom_beyond_those_A": 3.17, "Voronoi_volume_A3": 18.1, "Bader_charge_e": -0.12}, "top_over_the_lowest_form_eV": {"r²SCAN": 2.41}}, {"hop": 4, "between_forms": ["one that isn't listed", "one that isn't listed"], "atoms_that_move_A": [["Ir", 2.66]], "Ir_at_the_top": {"height_A": 1.57, "neighbours_A": {"Ge": [2.34], "Ir": [2.51, 2.56, 2.71, 2.77, 2.8]}, "next_atom_beyond_those_A": 3.1, "Voronoi_volume_A3": 17.7, "Bader_charge_e": -0.13}, "top_over_the_lowest_form_eV": {"r²SCAN": 2.42}}, {"hop": 5, "between_forms": ["B", "D"], "atoms_that_move_A": [["Ir", 2.82], ["Ge", 1.2]], "Ge_at_the_top": {"height_A": 1.48, "neighbours_A": {"Ir": [2.34, 2.48, 2.52, 2.53, 2.72, 2.73, 2.75, 2.75, 2.76, 2.76]}, "next_atom_beyond_those_A": 3.64, "Voronoi_volume_A3": 13.6, "Bader_charge_e": 0.67}, "top_over_its_two_ends_eV": {"r²SCAN": [2.33, 1.95]}, "top_over_the_lowest_form_eV": {"r²SCAN": 2.43}}], "lowest_route_along_[1-10]": {"hops_in_a_repeat": 6, "repeat_A": {"[1-10]": 2.72, "[33-2]": 0.0}, "highest_hop": 2, "migration_barrier_eV": {"r²SCAN": 1.62, "PBEsol": 1.61, "RPBE": 1.46}}, "lowest_route_along_[33-2]": {"hops_in_a_repeat": 8, "repeat_A": {"[1-10]": 1.36, "[33-2]": 4.51}, "highest_hop": 5, "migration_barrier_eV": {"r²SCAN": 2.43, "PBEsol": 2.47, "RPBE": 2.24}}}, {"defect": "Ge as an interstitial, or on a site beside an interstitial Ir atom", "not_calculated": "The learned potential put this defect's forms, and any routes that it found, over 1 eV above another's."}], "result": {"in the perfect crystal": {"carried_in_r²SCAN_by": "Ge in place of Ir, with one Ir vacancy", "activation_energy_eV": {"r²SCAN": 3.5, "PBEsol": 3.87, "RPBE": 3.3}}, "along [1-10]": {"carried_in_r²SCAN_by": "Ge in place of Ir, with one Ir vacancy", "activation_energy_eV": {"r²SCAN": 2.62, "PBEsol": 2.86, "RPBE": 2.41}}, "along [33-2]": {"carried_in_r²SCAN_by": "Ge in place of Ir, with one Ir vacancy", "activation_energy_eV": {"r²SCAN": 3.43, "PBEsol": 3.72, "RPBE": 3.2}}, "segregation_energy_eV_negative_if_bound": {"r²SCAN": -0.57, "PBEsol": -0.58, "RPBE": -0.53}, "easiest_top_over_the_lowest_state_in_the_perfect_crystal_eV": {"r²SCAN": 2.05, "PBEsol": 2.28, "RPBE": 1.88}, "easiest_direction_less_the_perfect_crystal_eV": {"r²SCAN": -0.88, "PBEsol": -1.01, "RPBE": -0.89}, "agreement": "The methods agree on the sign. In r²SCAN, PBEsol and RPBE the activation energy is lower along the boundary. They span 0.13 eV, or 13% of the largest.", "with_the_segregation_energy_counted": {"about": "That difference plus the segregation energy is the change in the activation energy of the flux of Ge, while it's dilute and in equilibrium with the perfect crystal. A strongly bound one soon fills its sites, and then gains less.", "easiest_direction_less_the_perfect_crystal_eV": {"r²SCAN": -1.45, "PBEsol": -1.59, "RPBE": -1.42}, "agreement": "The methods agree on the sign. In r²SCAN, PBEsol and RPBE that flux has a lower activation energy along the boundary. They span 0.17 eV, or 11% of the largest."}, "log10_rates": {"about": "The common logarithm of (kT/h) exp(−E/kT), per second, with that activation energy as E. The prefactor is assumed, and entropies and correlation are left out, so it may be off by a few powers of ten.", "at_100_C": {"easiest direction": {"r²SCAN": -22.5, "PBEsol": -25.7, "RPBE": -19.7, "spread": 6.0}, "perfect crystal": {"r²SCAN": -34.4, "PBEsol": -39.4, "RPBE": -31.7, "spread": 7.7}}, "at_400_C": {"easiest direction": {"r²SCAN": -6.5, "PBEsol": -8.3, "RPBE": -4.9, "spread": 3.4}, "perfect crystal": {"r²SCAN": -13.1, "PBEsol": -15.8, "RPBE": -11.6, "spread": 4.2}}}}, "structures": {"of": "Ge in place of Ir, with one Ir vacancy, at the boundary, relaxed in r²SCAN", "cell_A": [[9.5158, -4.5086, 0.0], [0.0, 9.0173, 0.0], [0.0, 0.0, 25.7641]], "boundary_at_z_A": 12.88, "symbols": "Ir Ir Ir Ir Ir Ir Ir Ir Ir Ir Ir Ir Ir Ir Ir Ir Ir Ir Ir Ir Ir Ir Ir Ir Ir Ir Ir Ir Ir Ir Ir Ir Ir Ir Ir Ir Ir Ir Ir Ir Ir Ir Ir Ir Ir Ir Ir Ir Ir Ir Ir Ir Ir Ir Ir Ir Ir Ir Ir Ir Ir Ir Ir Ir Ir Ir Ir Ir Ir Ir Ir Ir Ir Ir Ir Ir Ir Ir Ir Ir Ir Ir Ir Ir Ir Ir Ir Ir Ir Ir Ir Ir Ir Ir Ir Ir Ir Ir Ir Ir Ir Ir Ir Ir Ir Ir Ir Ir Ir Ir Ir Ir Ir Ir Ir Ir Ir Ir Ir Ir Ir Ir Ir Ir Ir Ir Ir Ir Ir Ir Ir Ir Ir Ir Ir Ir Ir Ir Ir Ir Ir Ir Ir Ir Ir Ir Ir Ir Ir Ir Ir Ir Ge", "lowest_form_A": [[0.68, 2.23, 0.0], [2.04, 0.2, 1.29], [2.04, 0.2, 24.47], [2.04, 6.74, 0.0], [3.4, 4.71, 1.29], [3.4, 4.71, 24.47], [3.4, 2.23, 0.0], [4.76, 0.2, 1.29], [4.76, 0.2, 24.47], [4.76, 6.74, 0.0], [6.12, 4.71, 1.29], [6.12, 4.71, 24.47], [6.12, 2.23, 0.0], [7.48, 0.2, 1.29], [7.48, 0.2, 24.47], [7.48, 6.74, 0.0], [8.84, 4.71, 1.29], [8.84, 4.71, 24.47], [8.84, 2.23, 0.0], [10.2, 0.2, 1.29], [10.2, 0.2, 24.47], [2.04, 2.67, 2.35], [0.68, 0.62, 3.56], [3.4, 3.08, 4.7], [2.04, 1.03, 5.87], [2.04, 3.5, 7.04], [0.69, 1.45, 8.2], [3.4, 3.9, 9.39], [2.04, 1.87, 10.54], [3.4, 2.2, 12.88], [2.03, 4.31, 14.06], [2.04, 1.84, 15.19], [3.4, 3.88, 16.4], [0.68, 1.42, 17.57], [2.05, 3.48, 18.72], [2.04, 1.02, 19.89], [3.4, 3.07, 21.06], [0.68, 0.61, 22.2], [2.04, 2.67, 23.42], [3.4, 7.18, 2.35], [2.04, 5.13, 3.56], [4.76, 7.58, 4.7], [3.4, 5.54, 5.88], [3.4, 8.0, 7.02], [2.03, 5.96, 8.22], [4.76, 8.42, 9.33], [3.4, 6.39, 10.51], [3.4, 8.84, 11.6], [4.77, 6.79, 12.88], [3.4, 8.79, 14.18], [3.4, 6.33, 15.2], [4.76, 8.38, 16.43], [2.04, 5.93, 17.56], [3.4, 7.98, 18.74], [3.4, 5.53, 19.89], [4.76, 7.57, 21.06], [2.04, 5.12, 22.2], [3.4, 7.18, 23.42], [4.76, 2.67, 2.35], [3.4, 0.62, 3.56], [6.11, 3.08, 4.71], [4.76, 1.03, 5.87], [4.76, 3.5, 7.04], [3.4, 1.47, 8.2], [6.1, 3.91, 9.35], [4.75, 1.87, 10.54], [6.14, 2.27, 12.87], [4.77, 4.3, 14.06], [4.76, 1.84, 15.19], [6.12, 3.88, 16.43], [3.4, 1.42, 17.56], [4.75, 3.48, 18.72], [4.76, 1.02, 19.89], [6.12, 3.07, 21.06], [3.4, 0.62, 22.2], [4.76, 2.67, 23.42], [6.12, 7.18, 2.35], [4.76, 5.13, 3.56], [7.48, 7.59, 4.72], [6.12, 5.54, 5.88], [6.12, 8.0, 7.02], [4.77, 5.96, 8.22], [7.48, 8.41, 9.34], [6.13, 6.34, 10.54], [6.11, 8.83, 11.59], [7.47, 6.76, 12.86], [6.12, 8.8, 14.17], [6.11, 6.33, 15.2], [7.48, 8.39, 16.42], [4.76, 5.93, 17.56], [6.12, 7.98, 18.74], [6.12, 5.52, 19.89], [7.48, 7.57, 21.06], [4.76, 5.12, 22.2], [6.12, 7.18, 23.42], [7.48, 2.67, 2.35], [6.12, 0.62, 3.56], [8.83, 3.08, 4.72], [7.47, 1.03, 5.87], [7.47, 3.49, 7.03], [6.11, 1.45, 8.2], [8.84, 3.9, 9.34], [7.46, 1.87, 10.55], [7.46, 4.31, 11.58], [8.85, 2.25, 12.86], [7.47, 4.28, 14.15], [7.47, 1.82, 15.22], [8.84, 3.88, 16.42], [6.12, 1.42, 17.57], [7.47, 3.47, 18.73], [7.48, 1.02, 19.89], [8.84, 3.06, 21.06], [6.12, 0.61, 22.2], [7.48, 2.67, 23.42], [8.84, 7.18, 2.35], [7.48, 5.13, 3.56], [10.2, 7.59, 4.71], [8.84, 5.54, 5.87], [8.84, 8.0, 7.03], [7.49, 5.94, 8.2], [10.21, 8.41, 9.35], [8.86, 6.38, 10.55], [8.85, 8.82, 11.58], [10.18, 6.78, 12.87], [8.85, 8.79, 14.15], [8.84, 6.33, 15.22], [10.19, 8.38, 16.42], [7.48, 5.94, 17.56], [8.84, 7.98, 18.73], [8.84, 5.52, 19.89], [10.2, 7.57, 21.06], [7.48, 5.12, 22.2], [8.84, 7.18, 23.42], [10.2, 2.67, 2.35], [8.83, 0.63, 3.56], [11.55, 3.08, 4.7], [10.2, 1.03, 5.88], [10.19, 3.49, 7.02], [8.83, 1.43, 8.2], [11.56, 3.91, 9.33], [10.18, 1.83, 10.54], [10.2, 4.32, 11.59], [11.55, 2.28, 12.88], [10.2, 4.29, 14.17], [10.2, 1.82, 15.2], [11.56, 3.88, 16.43], [8.84, 1.43, 17.56], [10.2, 3.47, 18.74], [10.2, 1.02, 19.89], [11.56, 3.06, 21.06], [8.84, 0.61, 22.2], [10.2, 2.67, 23.42], [3.4, 4.46, 11.94]], "top_of_the_easiest_route_A": [[0.68, 2.23, 0.0], [2.04, 0.2, 1.29], [2.04, 0.2, 24.47], [2.04, 6.74, 0.0], [3.4, 4.71, 1.29], [3.4, 4.71, 24.47], [3.4, 2.23, 0.0], [4.76, 0.2, 1.29], [4.76, 0.2, 24.47], [4.76, 6.74, 0.0], [6.12, 4.71, 1.29], [6.12, 4.71, 24.47], [6.12, 2.23, 0.0], [7.48, 0.2, 1.29], [7.48, 0.2, 24.47], [7.48, 6.74, 0.0], [8.84, 4.71, 1.29], [8.84, 4.71, 24.47], [8.84, 2.23, 0.0], [10.2, 0.2, 1.29], [10.2, 0.2, 24.47], [2.04, 2.66, 2.35], [0.68, 0.61, 3.56], [3.4, 3.06, 4.7], [2.05, 1.0, 5.87], [2.05, 3.46, 7.04], [0.69, 1.4, 8.19], [3.41, 3.86, 9.36], [2.05, 1.81, 10.54], [3.42, 2.12, 12.82], [2.05, 1.92, 15.2], [3.38, 3.94, 16.44], [0.67, 1.48, 17.57], [2.03, 3.52, 18.73], [2.04, 1.05, 19.9], [3.4, 3.09, 21.07], [0.68, 0.63, 22.2], [2.04, 2.68, 23.42], [3.4, 7.17, 2.35], [2.04, 5.12, 3.56], [4.76, 7.56, 4.7], [3.41, 5.51, 5.88], [3.41, 7.96, 7.02], [2.05, 5.91, 8.22], [4.76, 8.36, 9.33], [3.4, 6.28, 10.54], [3.41, 8.74, 11.6], [4.76, 6.72, 12.9], [3.39, 8.86, 14.18], [3.37, 6.46, 15.34], [4.75, 8.45, 16.43], [2.01, 5.99, 17.56], [3.39, 8.02, 18.75], [3.39, 5.55, 19.9], [4.76, 7.6, 21.07], [2.04, 5.14, 22.2], [3.4, 7.18, 23.42], [4.76, 2.66, 2.35], [3.4, 0.61, 3.56], [6.11, 3.06, 4.71], [4.76, 1.0, 5.87], [4.77, 3.45, 7.03], [3.4, 1.41, 8.19], [6.13, 3.85, 9.32], [4.76, 1.8, 10.54], [4.78, 4.24, 11.62], [6.14, 2.27, 12.88], [3.69, 4.46, 13.91], [4.72, 1.98, 15.17], [6.1, 3.92, 16.42], [3.39, 1.49, 17.57], [4.75, 3.51, 18.74], [4.75, 1.05, 19.9], [6.11, 3.09, 21.06], [3.4, 0.63, 22.21], [4.76, 2.68, 23.42], [6.12, 7.17, 2.35], [4.76, 5.12, 3.56], [7.49, 7.56, 4.71], [6.13, 5.51, 5.87], [6.13, 7.96, 7.02], [4.77, 5.91, 8.2], [7.49, 8.37, 9.34], [6.13, 6.31, 10.55], [6.12, 8.77, 11.6], [7.46, 6.76, 12.91], [6.1, 8.84, 14.17], [6.11, 6.35, 15.22], [7.46, 8.42, 16.43], [4.76, 5.98, 17.56], [6.11, 8.02, 18.75], [6.11, 5.55, 19.9], [7.48, 7.6, 21.05], [4.76, 5.14, 22.2], [6.12, 7.18, 23.42], [7.48, 2.66, 2.35], [6.12, 0.61, 3.56], [8.84, 3.05, 4.7], [7.48, 1.0, 5.87], [7.49, 3.45, 7.01], [6.12, 1.39, 8.2], [8.85, 3.86, 9.34], [7.49, 1.81, 10.54], [7.47, 4.26, 11.6], [8.85, 2.24, 12.9], [7.46, 4.32, 14.18], [7.44, 1.87, 15.21], [8.83, 3.92, 16.43], [6.1, 1.47, 17.57], [7.47, 3.51, 18.74], [7.47, 1.05, 19.9], [8.82, 3.09, 21.05], [6.12, 0.63, 22.2], [7.48, 2.68, 23.42], [8.84, 7.17, 2.35], [7.48, 5.12, 3.56], [10.2, 7.56, 4.7], [8.85, 5.51, 5.87], [8.84, 7.96, 7.03], [7.49, 5.9, 8.2], [10.22, 8.36, 9.33], [8.86, 6.32, 10.55], [8.85, 8.77, 11.6], [10.17, 6.77, 12.89], [8.84, 8.83, 14.19], [8.85, 6.38, 15.22], [10.2, 8.43, 16.42], [7.48, 5.96, 17.57], [8.83, 8.02, 18.74], [8.84, 5.56, 19.9], [10.2, 7.6, 21.06], [7.48, 5.14, 22.21], [8.84, 7.19, 23.42], [10.2, 2.66, 2.35], [8.84, 0.61, 3.56], [11.56, 3.05, 4.7], [10.2, 1.0, 5.88], [10.2, 3.45, 7.02], [8.85, 1.4, 8.2], [11.56, 3.85, 9.34], [10.21, 1.79, 10.55], [10.2, 4.25, 11.61], [11.58, 2.24, 12.92], [10.2, 4.34, 14.17], [10.18, 1.85, 15.23], [11.54, 3.96, 16.44], [8.81, 1.45, 17.56], [10.18, 3.51, 18.75], [10.19, 1.04, 19.89], [11.55, 3.09, 21.07], [8.83, 0.63, 22.2], [10.19, 2.68, 23.42], [1.93, 4.3, 12.14]]}, "run_times": ["search for forms and paths on the learned potential PET-MAD, 13 runs (107 to 154 atoms): 3 to 1,326 s each on 8 vCPUs (AMD EPYC, Intel Xeon).", "search for forms and paths on the learned potential PET-MAD, 2 runs (153 to 155 atoms): 1,730 to 3,434 s each on 16 vCPUs (AMD EPYC).", "force constants on the learned potential PET-MAD, from which DFT's optimiser starts, 9 runs (153 to 154 atoms): 45 to 143 s each on 8 vCPUs (AMD EPYC, Intel Xeon).", "r²SCAN relaxations of forms, paths and saddles in the DFT code, 10 runs (153 to 154 atoms): 13 to 118 s each on one H100.", "r²SCAN single point, with a search for lower electronic states, in the DFT code, 14 runs (107 to 154 atoms): 42 to 83 s each on one H100.", "PBEsol stresses of the perfect crystal, for its lattice, in the DFT code (1 atoms): 5 s on 16 vCPUs (AMD EPYC).", "PBEsol single point, with a search for lower electronic states, in the DFT code, 5 runs (153 to 154 atoms): 25 to 27 s each on one H100.", "RPBE stresses of the perfect crystal, for its lattice, in the DFT code (1 atoms): 5 s on 16 vCPUs (AMD EPYC).", "RPBE single point, with a search for lower electronic states, in the DFT code, 5 runs (153 to 154 atoms): 25 to 31 s each on one H100.", "r²SCAN single point, with a search for lower electronic states, in the DFT code, 2 runs (108 to 154 atoms): 49 to 67 s each on one H200.", "PBEsol single point, with a search for lower electronic states, in the DFT code (154 atoms): 23 s on one H200.", "RPBE single point, with a search for lower electronic states, in the DFT code (154 atoms): 34 s on one H200.", "r²SCAN relaxations of forms, paths and saddles in the DFT code, 6 runs (107 to 108 atoms): 251 to 1,786 s each on 8 vCPUs (AMD EPYC 9755).", "PBEsol single point, with a search for lower electronic states, in the DFT code, 4 runs (107 to 108 atoms): 218 to 267 s each on 8 vCPUs (AMD EPYC, AMD EPYC 9755).", "RPBE single point, with a search for lower electronic states, in the DFT code, 4 runs (107 to 108 atoms): 215 to 292 s each on 8 vCPUs (AMD EPYC, AMD EPYC 9755, Intel Xeon)."]}